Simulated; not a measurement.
{"formula": "YPd2Ag3", "space_group": "P6/mmm", "property": "orbital make-up of the electronic states", "method": {"name": "r²SCAN, with Löwdin's projections of the states", "program": "our DFT code", "known_error": "In our tests on 61 crystals, our DFT code and VASP agreed within 0.05 eV on a centre and 1 point on a share nine times in ten, but another choice of orbitals often changes a share by 10 to 60% of itself, and typically moves a centre by 0.1 eV, or by 0.3 for an early metal's d and 0.7 for a metal's p."}, "notes": ["Our DFT code projects the states on free atoms' orbitals, made orthogonal by Löwdin's method, and our own script averages over energy, so counts and shares are approximate.", "A shell's centre is the mean energy of the middle 80% of its filled states, over all its element's atoms, and its marks are the means around their 10% and 90% points. Its count includes its share of the bonds, so a formally empty shell has one too.", "Energies are from the Fermi level, and states are counted down to −12 eV, or −17 for Y 4d. A shell may have gaps between its marks, so its centre is a mean and needn't be a level. Weight in a distant band can pull a mark far out, and the centre too.", "Densities of states are of both spins, and are converged to about 5%, except beside narrow peaks and in dips. Those at the Fermi level are averaged over about 0.1 eV, so beside a steep edge they take in its tail.", "The d shell of Y is wide enough to take in part of the neighbours' states, so its weight in the filled states and at the Fermi level can be too high."], "caution": "Some of these results are doubtful; see the notes after them.", "structure": {"cell": {"a": 5.352, "c": 4.614}, "sites": [["Y", "1a", 0, 0, 0], ["Pd", "2c", "1/3", "2/3", 0], ["Ag", "3g", 0.5, 0, 0.5]], "relaxed_in": "r²SCAN", "starting_structure": "a guess, made by putting other elements into a known structure and scaling its cell"}, "values": {"filled_shells": {"Y 4d": {"electrons_per_atom": 1.7, "centre_eV": -2.65, "lower_mark_eV": -5.3, "upper_mark_eV": -0.3}, "Pd 4d": {"electrons_per_atom": 9.5, "centre_eV": -2.67, "lower_mark_eV": -4.7, "upper_mark_eV": -1.6}, "Ag 4d": {"electrons_per_atom": 9.8, "centre_eV": -4.97, "lower_mark_eV": -6.2, "upper_mark_eV": -3.1}}, "states_at_the_fermi_level_per_eV_per_atom": 0.36, "mean_states_per_eV_per_atom_in_ranges_from_the_fermi_level": {"−1.5 to 0 eV": 0.4, "−0.3 to 0 eV": 0.3, "0 to 0.3 eV": 0.4, "0 to 1.5 eV": 0.54}, "shares_at_the_fermi_level_percent": {"Y 4d": 31, "Pd 4d": 14, "Ag 4d": 8, "the rest": 47}, "states_at_the_fermi_level_per_eV_per_atom_of_its_element": {"Y 4d": 0.66, "Pd 4d": 0.15, "Ag 4d": 0.058}}, "ground_state": {"method": "r²SCAN", "program": "our DFT code", "energy_above_hull_meV_per_atom": 130, "magnetic_order": "none"}, "notes_on_the_results": {"notes": ["Within 1.5 eV of the Fermi level the density of states, per eV and atom and averaged over about 0.1 eV, is highest (1.36) at the lower end of that range. Within 1.5 eV of the Fermi level it is lowest (0.20) at −1.10 eV.", "The rest of the states lies in shells that aren't named, such as most elements' outer s, or in no orbital, as between the atoms. At the Fermi level it is so large that the named shells are a poor description. Most metals' empty p shells aren't projected on, so their neighbours' counts and shares take in part of that weight."]}, "run_times": {"this_property": ["Our DFT code, r²SCAN single point with density of states (6 atoms, 8×8×8 k-mesh, 14×14×14 k-mesh for the density of states): 25 s on 4 vCPUs (AMD EPYC)."]}}